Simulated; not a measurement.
{"property": "local vibrational modes of a defect", "host": "β-Si₃N₄", "formula": "Si3N4", "defect": "C on a site of Si paired with an interstitial H", "symbol": "C_Si–H_i", "charge": "-3", "space_group_of_the_host": "P6_3/m", "series": ["Local modes of an interstitial H paired with another defect, in β-Si₃N₄", "Local modes of C_Si–H_i in β-Si₃N₄, by charge", "Local modes of C_Si–H_i(-3) across hosts"], "method": "Every value is calculated by DFT, and not measured, in the plane-wave PAW program VASP 6.6.1, and is in the meta-GGA r²SCAN unless it's under another method's name. The cell has 84 sites, on the lattice of r²SCAN in our DFT code, with one mean-value k-point, a cutoff of 500 eV and the PAW files C_GW_new, H_GW, N_GW_new and Si. Its charge has a uniform background, and its forces no correction for that. Each run began with a rough one in PBEsol, from neutral atoms, whose mismatch in charge can set off a BRMIX warning there. The form and spin that it starts from were the lowest at this charge in HSE06, in a search of many sites, shapes and spins in our DFT code, on an earlier build, in which this charge is stable for some Fermi levels. That leaves out states whose carrier spreads into the host's bands. Such a search misses a lower form in about 4% of cases. r²SCAN relaxed that start, and moved each light atom (H#2 and C#1) by ±0.02 Å along three axes. The other force constants began as the perfect supercell's in r²SCAN, with guessed springs for new bonds. Those that a local mode needs were then calculated, by further moves along it, until at least 95% of it lay along calculated moves. That analysis is by our own code. To compare methods, the screened hybrid HSE06 and the GGAs PBEsol and RPBE were each set to relax the defect in that cell, and to move it there along the highest of those modes, up to three (only the highest of a degenerate set), allowing for a small change in their shape. All keep that one lattice. Each method's own would change its values. A stretch's anharmonic levels solve Schrödinger's equation on r²SCAN's curve along that mode alone. That leaves out its coupling to bends, rotation and the neighbours' own motion, which matters most for H between two atoms or in a strong hydrogen bond. There is no dispersion term, spin–orbit coupling, temperature or zero-point expansion of the lattice.", "lab_check": "For modes of H, r²SCAN passed a check against 43 measured lines, mostly stretches, in Si, Ge, III–V and II–VI compounds and oxides. Taking the anharmonic fundamental where one is given, it was 3.3% off on average and 12% at worst, and its changes between defects in one host were 15% off, with the right sign in all 61 that were over 3%. Ten of those stretches have only a harmonic value, which was 5% too high on average. With the same anharmonic shifts, HSE06 was about 4% off (mostly too high), PBEsol 6% (mostly too low) and RPBE 3%. For modes of heavier atoms, r²SCAN passed a check against 45 measured lines in semiconductors, with none in an oxide. It found no mode for one. Its harmonic values of the rest were 2.0% off on average and 9% at worst, and its changes between defects in one host were 8% off, with the right sign in 269 of the 270 that were over 3%. HSE06 was about 2% off, and PBEsol and RPBE 3 to 4% too low. Over both H and heavier atoms, 45 isotope shifts were 4.6% off. Most of the measured lines were read in abstracts, reviews and tables, and no mode in a gap of the host's bands was among them.", "known_error": "In 95 defects in oxides, nitrides and other crystals with wide gaps, a cell of about twice this size changed local modes by 0.5% on average and 2.6% at most, but for one that relaxed otherwise. A 2×2×2 k-mesh changed those of about 120 defects by 0.2% on average and 3% at most. Harder PAW files at 950 eV changed 115 defects' modes by 0.5% on average and 7% at most. Moving every atom changed three defects' by at most 0.2%. A mode near a band's edge can count as local in one cell and not in another, and one can be missed if it's weakly localised, above all in a gap, or if it lies mostly on a displaced neighbour. Under 1,000 cm⁻¹ HSE06's values, which come from its forces, are now and then rough. ", "definitions": "A local mode here lies outside the perfect crystal's phonon bands (over 1% above their top, or in a gap and 2.5% clear of them), and has at least 30% of its kinetic energy on the light atoms and their neighbours. The defect's other atoms may have modes of their own, which are given apart, and only where they were calculated and lie over 2% above the bands. The point group is that of the atoms within about 3 Å of the defect, to 0.05 Å. Modes that it makes degenerate are given as one, at their mean, since the cell's shape and its k-points can split them, and can lower the point group too. Wavenumbers are harmonic unless they're called anharmonic, and are for each element's commonest isotope. Whether a mode shows in infrared absorption or Raman scattering isn't calculated. A light atom's force constants and own wavenumbers are with every other atom held, along its three principal axes, and aren't lines of a spectrum. Its quartiles are those of the wavenumbers among which its kinetic energy along that axis is shared once all atoms move. Inside the host's bands these are rough, since they rest mostly on the perfect crystal's force constants, and are no sharp lines. A small v is a vacancy.", "notes": ["The partly guessed force constants suggest a further mode above the host's bands, on the defect's other atoms. It wasn't calculated, and may be false."], "structure_in_r²SCAN": {"shape": "One C lies 0.76 Å from a 4-fold site of Si, with 1 H at 1.07 Å, 2 N at 1.51 to 1.53 Å and 1 Si at 2.01 Å. One H lies between the sites, with 1 C at 1.07 Å and 3 N at 1.83 to 2.05 Å. Those two atoms are 1.07 Å apart. Of the host's other atoms, these have drawn together: Si–N from 3.11 to 1.90 Å.", "point_group": "C1", "atoms_Å": {"C#1": "0.000 0.000 0.000", "H#2": "-0.809 -0.475 0.513", "N#3": "1.225 -0.742 0.488", "N#4": "-0.142 1.458 0.453", "Si#5": "-0.471 -0.139 -1.950", "N#6": "-2.056 -0.360 -1.312"}, "largest_force_left_eV/Å": 0.007}, "electrons_in_r²SCAN": {"net_spin_μB": 0, "least_gap_within_one_spin_at_the_k_point_eV": 4.33, "energies_of_other_net_spins_above_it_unrelaxed_eV": {"2 μB": 4.28}}, "top_of_the_host's_phonon_bands_in_r²SCAN": "1121 cm⁻¹, from the force constants of a perfect cell of 168 sites. Those lack the long-range field of the longest longitudinal optical waves, which may lie higher, or in a gap. Without that field a gap among the optical bands can also close, and a mode in it then isn't listed.", "local_modes": [{"r²SCAN_wavenumber_cm⁻¹": 3246, "degeneracy": 1, "lies": "190% above the host's phonon bands", "motion": "It mainly stretches C#1–H#2.", "shares_of_its_kinetic_energy": {"H#2": 0.93, "C#1": 0.07}, "moves_for_a_longest_of_1": {"C#1": "0.06 0.04 -0.04", "H#2": "-0.77 -0.46 0.44"}, "changes_of_bonds_with_those_moves": {"C#1–H#2": 1.08}, "direction_of_H#2's_move": "64° from the c axis", "isotopes_in_r²SCAN": [{"change": "D in place of H at H#2", "wavenumber_cm⁻¹": 2382, "shift_cm⁻¹": -864.0, "ratio_of_H's_to_D's": 1.363}, {"change": "¹³C in place of ¹²C at C#1", "wavenumber_cm⁻¹": 3237, "shift_cm⁻¹": -9.1}], "anharmonic_in_r²SCAN": {"fundamental_cm⁻¹": 3118, "change_from_the_harmonic_%": -3.9, "first_overtone_cm⁻¹": 6105, "fundamental_with_D_cm⁻¹": 2314, "ratio_of_H's_to_D's": 1.348, "change_in_C#1–H#2_in_Å_and_energy_in_eV": ["-0.269 2.331", "-0.134 0.429", "0.000 0.000", "0.134 0.253", "0.269 0.794", "0.403 1.424"]}, "by_method_cm⁻¹": {"r²SCAN": 3246, "HSE06": 3271, "PBEsol": 3096, "RPBE": 3190}, "methods'_range_as_%_of_their_mean": 5.5}, {"r²SCAN_wavenumber_cm⁻¹": 1428, "degeneracy": 1, "lies": "27% above the host's phonon bands", "motion": "H#2 moves across its bond to C#1: a bend, or wag.", "shares_of_its_kinetic_energy": {"H#2": 0.91, "N#3": 0.04, "N#4": 0.03}, "moves_for_a_longest_of_1": {"H#2": "-0.57 0.81 -0.14", "N#3": "0.05 -0.01 -0.01"}, "direction_of_H#2's_move": "82° from the c axis", "isotopes_in_r²SCAN": [{"change": "D in place of H at H#2", "no_value": "It then mixes with other modes, or no longer counts as local."}], "by_method_cm⁻¹": {"r²SCAN": 1428, "HSE06": 1436, "PBEsol": 1355, "RPBE": 1384}, "methods'_range_as_%_of_their_mean": 5.7}, {"r²SCAN_wavenumber_cm⁻¹": 1269, "degeneracy": 1, "lies": "13% above the host's phonon bands", "motion": "H#2 moves across its bond to C#1: a bend, or wag.", "shares_of_its_kinetic_energy": {"H#2": 0.8, "N#4": 0.07, "C#1": 0.07, "N#3": 0.04}, "moves_for_a_longest_of_1": {"C#1": "-0.04 -0.01 0.07", "H#2": "-0.35 -0.38 -0.85", "N#3": "0.05 -0.02 -0.02", "N#4": "0.05 0.06 -0.01"}, "direction_of_H#2's_move": "31° from the c axis", "isotopes_in_r²SCAN": [{"change": "D in place of H at H#2", "no_value": "It then mixes with other modes, or no longer counts as local."}, {"change": "¹³C in place of ¹²C at C#1", "wavenumber_cm⁻¹": 1266, "shift_cm⁻¹": -3.3}, {"change": "¹⁵N in place of ¹⁴N at N#4", "wavenumber_cm⁻¹": 1266, "shift_cm⁻¹": -2.8}], "by_method_cm⁻¹": {"r²SCAN": 1269, "HSE06": 1276, "PBEsol": 1205, "RPBE": 1230}, "methods'_range_as_%_of_their_mean": 5.7}], "light_atoms_in_r²SCAN": [{"atom": "H#2", "neighbours_Å": {"C#1": 1.069}, "principal_axes": [{"axis": "-0.77 -0.46 0.44", "force_constant_eV/Å²": 36.3, "own_wavenumber_cm⁻¹": 3131, "quartiles_cm⁻¹": [3250, 3250, 3250]}, {"axis": "-0.57 0.81 -0.15", "force_constant_eV/Å²": 7.03, "own_wavenumber_cm⁻¹": 1377, "quartiles_cm⁻¹": [1430, 1430, 1430]}, {"axis": "0.29 0.37 0.89", "force_constant_eV/Å²": 5.26, "own_wavenumber_cm⁻¹": 1191, "quartiles_cm⁻¹": [1270, 1270, 1270]}], "harmonic_zero_point_energy_saved_by_D_meV": 101}, {"atom": "C#1", "neighbours_Å": {"H#2": 1.069, "N#3": 1.513, "N#4": 1.534, "Si#5": 2.01}, "principal_axes": [{"axis": "-0.81 -0.39 0.44", "force_constant_eV/Å²": 54.9, "own_wavenumber_cm⁻¹": 1115, "quartiles_cm⁻¹": [610, 720, 730]}, {"axis": "0.40 0.18 0.90", "force_constant_eV/Å²": 30.2, "own_wavenumber_cm⁻¹": 828, "quartiles_cm⁻¹": [740, 770, 970]}, {"axis": "0.43 -0.90 -0.01", "force_constant_eV/Å²": 21.9, "own_wavenumber_cm⁻¹": 705, "quartiles_cm⁻¹": [520, 670, 840]}]}], "bonds_by_method_Å": {"C#1–H#2": {"r²SCAN": 1.069, "HSE06": 1.07, "PBEsol": 1.088, "RPBE": 1.076}}, "host_crystal": {"primitive_cell_Å": ["0.0000 0.0000 -2.9061", "3.8027 -6.5865 0.0000", "-7.6055 0.0000 0.0000"], "supercell_matrices": {"84 sites": [[2, 1, 0], [2, -1, -1], [-2, 0, -1]]}}, "run_times": ["r²SCAN relaxation, force constants and local modes, in VASP, in the small cell (85 atoms): 3,148 s on 16 vCPUs (Intel Xeon).", "HSE06 relaxation and displacements, in VASP, in the small cell (85 atoms): 1,277 s on 16 vCPUs (Intel Xeon).", "PBEsol relaxation and displacements, in VASP, in the small cell (85 atoms): 585 s on 16 vCPUs (AMD EPYC).", "RPBE relaxation and displacements, in VASP, in the small cell (85 atoms): 277 s on 16 vCPUs (AMD EPYC).", "r²SCAN single point at another spin, in VASP, in the small cell (85 atoms): 155 s on 16 vCPUs (AMD EPYC)."]}